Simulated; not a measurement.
{"formula": "CaIn2O4", "space_group": "Cmcm", "property": "infrared spectrum", "method": {"name": "r²SCAN, from the harmonic vibrations at Γ and the Born charges", "program": "dft", "known_error": "In our tests of r²SCAN on 200 measured infrared and Raman lines of 41 crystals, half of the frequencies were within 1.6% and nine in ten within 7%, soft ones worst, but no intensity was compared with a measurement."}, "notes": ["By symmetry, the optical modes are 6Ag + 4B1g + 2B2g + 6B3g, seen in Raman spectra alone; 7B1u + 7B2u + 4B3u, seen in infrared spectra alone; and 3Au, seen in neither.", "Only a few kinds of bond are examined in naming a mode's motion, so it may also stretch others.", "The lines are at their harmonic, transverse frequencies. Stability away from Γ wasn't calculated. Intensities are areas, averaged over directions and for a mole of the formula as it's written. A relative one has the largest as 100, and is null where symmetry forbids the line. Brackets give the direction of the field that is absorbed. Only the main shares of the kinetic energy are given.", "The remaining notes are on the crystal's structure and ground state.", "The gap of an oxide of Zn, Cd, In or tetravalent Sn in r²SCAN is often half the real one."], "caution": "Some of these results are doubtful; see the notes after them.", "structure": {"cell": {"a": 3.201, "b": 10.573, "c": 10.459}, "sites": [["Ca", "4c", 0, 0.1118, 0.25], ["In", "8f", 0, 0.3659, 0.0725], ["O", "4a", 0, 0, 0], ["O", "4c", 0, 0.4568, 0.25], ["O", "8f", 0, 0.2727, 0.6125]], "relaxed_in": "r²SCAN", "starting_structure": "a guess, made by putting other elements into another crystal's structure, and relaxing or resizing it with learned potentials"}, "values": {"infrared_active_lines": 18, "strongest_line_cm-1": 294, "its_intensity_km_per_mol": 1293, "total_intensity_km_per_mol": 4812, "highest_polar_longitudinal_frequency_cm-1": 642, "lines": [{"frequency_cm-1": 54, "symmetry": "Au", "relative_intensity": null, "raman_active": false, "kinetic_energy": "In 88%"}, {"frequency_cm-1": 63, "symmetry": "B1u (∥ c)", "relative_intensity": 6, "raman_active": false, "kinetic_energy": "In 58%, O 31%"}, {"frequency_cm-1": 111, "symmetry": "B1g", "relative_intensity": null, "raman_active": true, "kinetic_energy": "In 87%"}, {"frequency_cm-1": 113, "symmetry": "B2g", "relative_intensity": null, "raman_active": true, "kinetic_energy": "In 98%"}, {"frequency_cm-1": 137, "symmetry": "B3u (∥ a)", "relative_intensity": 2, "raman_active": false, "kinetic_energy": "Ca 62%, In 21%, O 17%"}, {"frequency_cm-1": 137, "symmetry": "B1g", "relative_intensity": null, "raman_active": true, "kinetic_energy": "Ca 71%, O 18%"}, {"frequency_cm-1": 150, "symmetry": "B3g", "relative_intensity": null, "raman_active": true, "kinetic_energy": "In 88%"}, {"frequency_cm-1": 150, "symmetry": "B2u (∥ b)", "relative_intensity": 4, "raman_active": false, "kinetic_energy": "In 78%, O 22%"}, {"frequency_cm-1": 154, "symmetry": "Ag", "relative_intensity": null, "raman_active": true, "kinetic_energy": "In 45%, Ca 41%"}, {"frequency_cm-1": 159, "symmetry": "B1u (∥ c)", "relative_intensity": 16, "raman_active": false, "kinetic_energy": "Ca 41%, In 31%, O 28%"}, {"frequency_cm-1": 203, "symmetry": "Ag", "relative_intensity": null, "raman_active": true, "kinetic_energy": "In 97%"}, {"frequency_cm-1": 206, "symmetry": "B3g", "relative_intensity": null, "raman_active": true, "kinetic_energy": "Ca 84%"}, {"frequency_cm-1": 219, "symmetry": "B2u (∥ b)", "relative_intensity": 15, "raman_active": false, "kinetic_energy": "O 53%, Ca 41%"}, {"frequency_cm-1": 235, "symmetry": "B3g", "relative_intensity": null, "raman_active": true, "kinetic_energy": "In 93%"}, {"frequency_cm-1": 259, "symmetry": "B1u (∥ c)", "relative_intensity": 0, "raman_active": false, "kinetic_energy": "O 50%, Ca 35%"}, {"frequency_cm-1": 279, "symmetry": "B2u (∥ b)", "relative_intensity": 16, "raman_active": false, "kinetic_energy": "O 38%, Ca 35%, In 28%"}, {"frequency_cm-1": 294, "symmetry": "B3u (∥ a)", "relative_intensity": 100, "raman_active": false, "kinetic_energy": "O 75%, Ca 21%", "motion": "stretches In–O"}, {"frequency_cm-1": 305, "symmetry": "Ag", "relative_intensity": null, "raman_active": true, "kinetic_energy": "Ca 53%, In 47%"}, {"frequency_cm-1": 312, "symmetry": "Au", "relative_intensity": null, "raman_active": false, "kinetic_energy": "O 89%", "motion": "stretches In–O"}, {"frequency_cm-1": 319, "symmetry": "B1g", "relative_intensity": null, "raman_active": true, "kinetic_energy": "O 79%, Ca 21%"}, {"frequency_cm-1": 325, "symmetry": "Au", "relative_intensity": null, "raman_active": false, "kinetic_energy": "O 100%", "motion": "stretches In–O"}, {"frequency_cm-1": 326, "symmetry": "B1u (∥ c)", "relative_intensity": 12, "raman_active": false, "kinetic_energy": "O 92%", "motion": "stretches In–O"}, {"frequency_cm-1": 327, "symmetry": "B3u (∥ a)", "relative_intensity": 28, "raman_active": false, "kinetic_energy": "O 96%", "motion": "stretches In–O"}, {"frequency_cm-1": 341, "symmetry": "B3u (∥ a)", "relative_intensity": 6, "raman_active": false, "kinetic_energy": "O 93%", "motion": "stretches In–O"}, {"frequency_cm-1": 354, "symmetry": "Ag", "relative_intensity": null, "raman_active": true, "kinetic_energy": "O 89%", "motion": "stretches In–O"}, {"frequency_cm-1": 359, "symmetry": "B2u (∥ b)", "relative_intensity": 88, "raman_active": false, "kinetic_energy": "O 84%", "motion": "stretches In–O"}, {"frequency_cm-1": 363, "symmetry": "B1u (∥ c)", "relative_intensity": 43, "raman_active": false, "kinetic_energy": "O 86%", "motion": "stretches In–O"}, {"frequency_cm-1": 375, "symmetry": "B3g", "relative_intensity": null, "raman_active": true, "kinetic_energy": "O 97%", "motion": "stretches In–O"}, {"frequency_cm-1": 381, "symmetry": "B2g", "relative_intensity": null, "raman_active": true, "kinetic_energy": "O 98%", "motion": "stretches In–O"}, {"frequency_cm-1": 387, "symmetry": "B1g", "relative_intensity": null, "raman_active": true, "kinetic_energy": "O 97%", "motion": "stretches In–O"}, {"frequency_cm-1": 431, "symmetry": "B2u (∥ b)", "relative_intensity": 4, "raman_active": false, "kinetic_energy": "O 99%", "motion": "stretches In–O"}, {"frequency_cm-1": 476, "symmetry": "B1u (∥ c)", "relative_intensity": 19, "raman_active": false, "kinetic_energy": "O 96%", "motion": "stretches In–O"}, {"frequency_cm-1": 487, "symmetry": "Ag", "relative_intensity": null, "raman_active": true, "kinetic_energy": "O 96%"}, {"frequency_cm-1": 488, "symmetry": "B3g", "relative_intensity": null, "raman_active": true, "kinetic_energy": "O 96%", "motion": "stretches In–O"}, {"frequency_cm-1": 514, "symmetry": "B2u (∥ b)", "relative_intensity": 0, "raman_active": false, "kinetic_energy": "O 93%"}, {"frequency_cm-1": 525, "symmetry": "Ag", "relative_intensity": null, "raman_active": true, "kinetic_energy": "O 99%", "motion": "stretches In–O"}, {"frequency_cm-1": 547, "symmetry": "B2u (∥ b)", "relative_intensity": 0, "raman_active": false, "kinetic_energy": "O 92%", "motion": "stretches In–O"}, {"frequency_cm-1": 588, "symmetry": "B1u (∥ c)", "relative_intensity": 14, "raman_active": false, "kinetic_energy": "O 98%", "motion": "stretches In–O"}, {"frequency_cm-1": 633, "symmetry": "B3g", "relative_intensity": null, "raman_active": true, "kinetic_energy": "O 92%", "motion": "stretches In–O"}]}, "ground_state": {"method": "r²SCAN", "program": "dft", "energy_above_hull_meV_per_atom": 14, "magnetic_order": "none"}, "notes_on_the_results": {"notes": ["The second strongest line, at 359 cm⁻¹, is 88% as strong as the strongest, so a small error could make them change places.", "The Born charges, as means over directions and each element's atoms, are 2.46 for Ca, 3.28 for In and −2.26 for O. A line's dipole needn't follow from the mean Born charges, since their principal values run from −2.81 to −1.70 for O.", "The remaining notes are on the crystal's structure and ground state.", "The crystal lies 14 meV per atom above another structure of this formula, one built by analogy with a form of SrIn₂O₄, in space group Pnma."]}, "run_times": {"this_property": ["r²SCAN DFPT Γ-point phonons, permittivity and Born charges with their ground state (14 atoms, 80 k-points, further k-points of its own for the field's response): 55 s on 16 vCPUs (AMD EPYC)."]}}